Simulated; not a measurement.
{"series": "Pairs of a vacancy of F with a defect on a site of Ca in fluorite-type CaF2, at the charge +1", "what_changes": "the partner", "about": "These values are gathered from the members' own records, and the series may have further members that aren't given here. A pair of members is compared in the methods that have both. The methods disagree on it if two put it in opposite orders, each by more than any stated margin, and it's otherwise too close to tell if one is within that margin. Signs are counted likewise. A percentage is null where the mean size is within the margin. Agreement between methods doesn't show that they're right.", "quantities": [{"quantity": "the relaxation volume with the Fermi level tied to the conduction band's edge, in Å³", "methods_and_checks": ["Plane-wave PAW DFT, from supercells' stresses, with each method on its own lattice. Against measurements, and as a share of their mean size, HSE06 missed the volumes of 12 dopants in Si, Ge, GaAs and diamond by 20% on average, the pressure shifts of 16 levels in Si, Ge, GaAs and InP by 19%, and the traceless dipoles of 6 defects in Si and diamond by 26%, with every clear sign right. Most of those levels' shifts are largely the band's own. No other host was checked, and so no oxide or nitride."], "members": [{"member": "La on a site of Ca", "HSE06": 22.1, "DD-r²SCAN": 21.9, "r²SCAN": 21.2}, {"member": "Na on a site of Ca", "HSE06": 14.0, "DD-r²SCAN": 12.1, "r²SCAN": 11.4}, {"member": "Y on a site of Ca", "HSE06": 12.3, "DD-r²SCAN": 12.0, "r²SCAN": 11.5}], "agreement": {"margin": 0.7, "all methods": {"on_each_member's_sign": {"agree": 3, "disagree": 0}, "on_each_pair's_order": {"agree": 2, "disagree": 0, "too_close_to_tell": 1}}, "DD-r²SCAN against HSE06": {"on_each_member's_sign": {"agree": 3, "disagree": 0}, "on_each_pair's_order": {"agree": 2, "disagree": 0, "too_close_to_tell": 1}, "mean_difference": -0.8, "mean_absolute_difference_as_percent_of_the_mean_size": 5.0, "mean_absolute_difference_in_changes_between_members_as_percent_of_their_mean_size": 17.3}, "r²SCAN against HSE06": {"on_each_member's_sign": {"agree": 3, "disagree": 0}, "on_each_pair's_order": {"agree": 2, "disagree": 0, "too_close_to_tell": 1}, "mean_difference": -1.43, "mean_absolute_difference_as_percent_of_the_mean_size": 8.9, "mean_absolute_difference_in_changes_between_members_as_percent_of_their_mean_size": 18.4}}}]}